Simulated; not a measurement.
{"property": "nucleation of a metal on a surface: a small cluster", "metal": "Ir", "atoms": 2, "substrate": "Ru(0001), with a quarter layer of O in hcp hollows (2×2)", "series": ["Ir clusters on Ru(0001), with a quarter layer of O in hcp hollows (2×2), by the number of atoms", "Clusters of 2 atoms on Ru(0001), with a quarter layer of O in hcp hollows (2×2), by the metal", "Clusters of 2 Ir atoms, by the substrate"], "slab": "The slab was cut from the bulk crystal, with 4 atomic layers. The lowest 2 are held at the bulk's places. Its cell has 68 atoms.", "method": "Plane-wave PAW DFT, with a dipole correction, a 3×3 k-mesh and 0.15 eV of Gaussian smearing, from which the energies are extrapolated to none. r²SCAN+rVV10 (cutoff 570 eV) chose the structures. RPBE (510 eV) and PBEsol (510 eV) relaxed those again wherever they give a value, with no wider search. All are on r²SCAN+rVV10's lattice. In the DFT code each final energy had a search for lower electronic states with collinear spins, which doesn't try every magnetic order. There is no spin–orbit, zero-point or thermal term, and no vibrations were calculated. The free atom is in each method's lowest state, which needn't be the real atom's.", "search": "The learned potentials PET-MAD-S v1.6.0 and PET-OMat-S v1.0.0 (with D3) and a third one relaxed 486 random, grown and altered starts, some of them as deep as the lone adatom, and any that split or came within 4.3 Å of its periodic image was dropped. r²SCAN+rVV10 at 450 eV on a 2×2 k-mesh shifted off Γ began to relax 16 of their low structures, and went on with 4, of which 1 had the full settings. A potential also chose some of the relaxations' steps, but every structure here ends on DFT's own forces (at most 0.06 eV/Å, or 0.08 in the other relaxed methods). The lone adatom was relaxed from a structure that another search had found.", "definitions": "On the learned potentials most of this metal's clusters break bonds of this surface, so flat and heaped ones aren't compared. The energies are of the lowest structure that was met by relaxing clusters onto the surface, and include any reaction, so the binding against free atoms is only a lower bound. A positive binding is a gain.", "known_errors": "This method missed our own marks against measurements. In r²SCAN+rVV10, dimers' binding on metals had a median error of 47% (0.09 eV; always guessing the measured median gives 34%), too strong in 6 of 14, with the right sign in 10 of 11 changes over 0.1 eV. Lone atoms' binding, nearly all on metals, had a median error of 26% (0.53 eV; always guessing the measured median gives 15%), too strong in 21 of 26, with the right sign in 48 of 62 changes over 0.1 eV. Whether the flat cluster of six is the lower gave the observed wetting in 50 of 59 pairs, and wrongly said 'wets' in 9 and 'does not wet' in 0, while guessing that metals alone are wetted gets 50. No nitride, silica or passivated face was among these. A search of twice the effort from another seed, on 5 random pairs of this sort, ended over 0.1 eV lower for 3 of 10 structures and as much higher for 1 (by at most 0.6 eV, or 4% of that one's binding against free atoms).", "doubts": ["Some of these results are doubtful; see the notes after them."], "energies_eV": {"binding per atom, against lone adatoms": {"r²SCAN+rVV10": 0.35, "RPBE": 0.02, "PBEsol": 0.32}, "energy per atom over the bulk metal": {"r²SCAN+rVV10": 1.71, "RPBE": 1.35, "PBEsol": 1.63}, "binding per atom, against free atoms": {"r²SCAN+rVV10": 5.87, "RPBE": 5.18, "PBEsol": 6.74}}, "agreement_on_the_sign": {"binding per atom, against lone adatoms": "too close to tell, as a value is within 0.04 eV of zero"}, "structures_in_r²SCAN+rVV10": {"surface_cell_ang": [[10.79, 0.0], [-5.39, 9.34]], "lowest": {"shape": "a line", "distances_between_neighbours_ang": [2.45], "each_atom's_nearest_in_the_slab_ang": ["O 1.92", "O 1.95"], "heights_over_the_clean_slab's_highest_atom_but_H_ang": [0.81, 0.68], "slab_bonds_parted": {"O–Ru": 3}, "largest_move_of_a_slab_atom_but_H_ang": 2.54, "bader_charge_e": 0.34, "atoms'_Hirshfeld_moments_muB": [0.0, 0.0], "moment_of_the_cell_muB": 0.0, "work_function_eV": 5.6, "binding_within_the_cluster_lifted_off_and_frozen_eV": 3.67, "binding_of_that_frozen_cluster_to_the_slab_eV": 8.07, "distance_to_its_periodic_image_ang": 8.3, "atoms_from_its_middle_ang": ["Ir -0.60 -1.06 0.07", "Ir 0.60 1.06 -0.07"], "nearest_slab_atoms_ang": ["O 0.30 -0.10 1.47", "Ru 1.97 0.32 -1.91", "Ru 0.53 -1.99 -1.89", "Ru 0.51 2.80 -1.86", "Ru -0.93 0.36 -1.96", "Ru -2.22 -1.94 -1.80", "O -2.22 -3.63 -0.70"]}}, "lone_adatom": {"binding_against_the_free_atom_eV": {"r²SCAN+rVV10": 5.52, "RPBE": 5.16, "PBEsol": 6.42}, "in_r²SCAN+rVV10": {"each_atom's_nearest_in_the_slab_ang": ["O 1.71"], "heights_over_the_clean_slab's_highest_atom_but_H_ang": [0.66], "slab_bonds_parted": {"O–Ru": 3}, "largest_move_of_a_slab_atom_but_H_ang": 2.37, "bader_charge_e": 0.31, "atoms'_Hirshfeld_moments_muB": [0.0], "moment_of_the_cell_muB": 1.8, "work_function_eV": 5.92}}, "free_atom's_unpaired_electrons": {"r²SCAN+rVV10": 3.0, "RPBE": 3.0, "PBEsol": 3.0}, "bulk_metal_cohesive_energy_eV": {"r²SCAN+rVV10": 7.58, "RPBE": 6.53, "PBEsol": 8.38}, "clean_slab_in_r²SCAN+rVV10": {"work_function_eV": 5.3}, "notes_on_the_results": {"doubts": ["On the learned potentials, bonds of the slab parted under 72% of the clusters of four that were let down on it. Such structures are many, so a lower one may well have been missed, for the lone adatom too.", "The clean slab is magnetic in r²SCAN+rVV10, which may be an artefact, and the energies there include whatever of that magnetism the metal quenches."]}, "run_times": ["relaxations with a learned potential, and not DFT, 3 runs (69 to 70 atoms): 3 to 7 s each on one shared H100.", "search for a cluster's structures on the learned potential PET-MAD-S v1.6.0, 2 runs (69 to 70 atoms): 233 to 369 s each on 8 vCPUs (AMD EPYC, Intel Xeon).", "search for a cluster's structures on the learned potential PET-OMat-S v1.0.0, 2 runs (69 to 70 atoms): 138 to 373 s each on 8 vCPUs (AMD EPYC).", "r²SCAN+rVV10 points of a first look at a cluster, in the DFT code, 9 runs (69 to 70 atoms): 266 to 744 s each on 8 vCPUs (AMD EPYC, Intel Xeon).", "r²SCAN+rVV10 points of a first look at a cluster (first steps chosen on PET-MAD-S v1.6.0, corrected to them), in the DFT code, 2 runs (69 to 70 atoms): 376 to 560 s each on 8 vCPUs (AMD EPYC, Intel Xeon).", "r²SCAN+rVV10 points of a first look at a cluster (first steps chosen on PET-OMat-S v1.0.0, corrected to them), in the DFT code, 2 runs (69 to 70 atoms): 404 to 558 s each on 8 vCPUs (Intel Xeon).", "r²SCAN+rVV10 points that relax a cluster, with the search for lower states (first steps chosen on PET-MAD-S v1.6.0, corrected to them), in the DFT code (70 atoms): 2,771 s on 16 vCPUs (AMD EPYC).", "search for a cluster's structures at the lone adatom's depth, on the learned potential PET-MAD-S v1.6.0, 2 runs (70 atoms): 122 to 197 s each on 16 vCPUs (AMD EPYC).", "search for a cluster's structures at the lone adatom's depth, on the learned potential PET-OMat-S v1.0.0, 2 runs (70 atoms): 59 to 75 s each on 16 vCPUs (AMD EPYC).", "r²SCAN+rVV10 points of a first look at a cluster (first steps chosen on PET-MAD-S v1.6.0, corrected to them), in the DFT code, 2 runs (70 atoms): 20 to 38 s each on one H100.", "r²SCAN+rVV10 points of a first look at a cluster (first steps chosen on PET-OMat-S v1.0.0, corrected to them), in the DFT code, 3 runs (70 atoms): 26 to 37 s each on one H100.", "RPBE points that relax a cluster, with the search for lower states (first steps chosen on PET-MAD-S v1.6.0, corrected to them), in the DFT code (70 atoms): 360 s on 16 vCPUs (AMD EPYC).", "PBEsol points that relax a cluster, with the search for lower states (first steps chosen on PET-MAD-S v1.6.0, corrected to them), in the DFT code (70 atoms): 299 s on 16 vCPUs (AMD EPYC).", "r²SCAN+rVV10 single points of a cluster lifted off its slab, with the search for lower states, in the DFT code (2 atoms): 752 s on 8 vCPUs (Intel Xeon).", "r²SCAN+rVV10 relaxation of a clean slab (68 atoms): 922 s on 16 vCPUs (AMD EPYC).", "test of whether clusters break a slab's bonds, on the learned potential PET-MAD-S v1.6.0 (72 atoms): 144 s on 4 vCPUs (AMD EPYC).", "test of whether clusters break a slab's bonds, on the learned potential PET-OMat-S v1.0.0 (72 atoms): 92 s on 4 vCPUs (AMD EPYC).", "drawing of a cluster's random starts, 5 runs (69 to 71 atoms): 2 to 3 s each on 4 vCPUs (AMD EPYC).", "r²SCAN+rVV10 points that relax a cluster, with the search for lower states (first steps chosen on PET-OMat-S v1.0.0, corrected to them), in the DFT code (69 atoms): 1,696 s on 16 vCPUs (AMD EPYC).", "RPBE relaxation of a clean slab, 2 runs (68 atoms): 31 to 399 s each on 16 vCPUs (AMD EPYC).", "RPBE points that relax a cluster, with the search for lower states (first steps chosen on PET-OMat-S v1.0.0, corrected to them), in the DFT code (69 atoms): 1,391 s on 16 vCPUs (Intel Xeon).", "PBEsol relaxation of a clean slab, 2 runs (68 atoms): 29 to 449 s each on 16 vCPUs (AMD EPYC).", "PBEsol points that relax a cluster, with the search for lower states (first steps chosen on PET-OMat-S v1.0.0, corrected to them), in the DFT code (69 atoms): 525 s on 16 vCPUs (AMD EPYC).", "r²SCAN+rVV10 points that relax a cluster, with the search for lower states, in the DFT code (69 atoms): 52 s on one H100.", "RPBE points that relax a cluster, with the search for lower states, in the DFT code (69 atoms): 39 s on one H100.", "PBEsol points that relax a cluster, with the search for lower states, in the DFT code (69 atoms): 36 s on one H100.", "r²SCAN+rVV10 single point of a clean slab, with the search for lower states, in the DFT code (68 atoms): 1,071 s on 16 vCPUs (AMD EPYC).", "r²SCAN+rVV10 states of a free atom in the DFT code (1 atoms): 242 s on 8 vCPUs (AMD EPYC).", "r²SCAN+rVV10 relaxation of a bulk metal in the DFT code (1 atoms): 12 s on 8 vCPUs (AMD EPYC).", "RPBE single point of a clean slab, with the search for lower states, in the DFT code (68 atoms): 249 s on 16 vCPUs (AMD EPYC).", "RPBE states of a free atom in the DFT code (1 atoms): 68 s on 8 vCPUs (AMD EPYC).", "RPBE relaxation of a bulk metal in the DFT code (1 atoms): 8 s on 8 vCPUs (AMD EPYC).", "PBEsol single point of a clean slab, with the search for lower states, in the DFT code (68 atoms): 247 s on 16 vCPUs (AMD EPYC).", "PBEsol states of a free atom in the DFT code (1 atoms): 33 s on 8 vCPUs (AMD EPYC).", "PBEsol relaxation of a bulk metal in the DFT code (1 atoms): 8 s on 8 vCPUs (AMD EPYC)."]}